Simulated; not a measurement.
{"series": "Core-level shifts of Be in cubic BN", "what_changes": "its site, its partner and the charge", "about": "These values are gathered from the members' own records, and the series may have further members that aren't given here. A pair of members is compared in the methods that have both. The methods disagree on it if two put it in opposite orders, each by more than any stated margin, and it's otherwise too close to tell if one is within that margin. Signs are counted likewise. A percentage is null where the mean size is within the margin. Agreement between methods doesn't show that they're right.", "quantities": [{"quantity": "its Be 1s shift, against the line of Be_B(-1) in the same crystal, in eV", "methods_and_checks": ["Each is a ΔSCF shift in VASP, with a whole core hole, on r²SCAN's structure in a cell of 216 sites, and is positive for a higher binding energy. A small v is a vacancy. This method missed its lab check: r²SCAN's shifts of hosts' atoms were a mean 56% off those measured for the same bonds at surfaces, at interfaces and in films, mostly too large at charged defects and too small at neutral ones, and its shifts of guests were 89% off. That of Si–H in silicon had the wrong sign, and no metal's line was checked. For Be 1s, r²SCAN's initial-state shifts are rough, and so are its screening parts. The whole shifts aren't affected."], "members": [{"member": "Be_B–C_B(0)", "note": "The Be has 4 N at 1.64 to 1.68 Å.", "r²SCAN": 0.8, "HSE06": 0.81, "PBEsol": 0.79}, {"member": "Be_B–C_N(0)", "note": "The Be has 3 N at 1.59 Å and 1 C at 2.04 Å. With the hole the far atoms feel only part of the charge that they do of a hole in the perfect crystal (54% in r²SCAN and 70% in HSE06). So some charge may have fallen towards that hole, or another final state may lie close by, and this shift is less sure.", "r²SCAN": 1.54, "HSE06": 1.76}, {"member": "Be_B–H_i(0)", "note": "The Be has 1 H at 1.40 Å and 3 N at 1.56 to 1.63 Å.", "r²SCAN": 2.02, "HSE06": 2.06, "PBEsol": 2.0}, {"member": "Be_B–O_N(0)", "note": "The Be has 3 N at 1.63 Å and 1 O at 1.70 Å.", "r²SCAN": 1.57, "HSE06": 1.6, "PBEsol": 1.55}, {"member": "Be_B–S_N(0)", "note": "The Be has 3 N at 1.61 Å and 1 S at 1.85 Å.", "r²SCAN": 0.81, "HSE06": 0.83, "PBEsol": 0.83}, {"member": "Be_B–Si_B(0)", "note": "The Be has 4 N at 1.62 to 1.66 Å.", "r²SCAN": 0.88, "HSE06": 0.89, "PBEsol": 0.87}, {"member": "Be_B–v_N(+2)", "note": "The Be has 3 N at 1.57 to 1.58 Å.", "r²SCAN": 2.96, "HSE06": 3.05, "PBEsol": 2.95}, {"member": "Be_B–v_N(0)", "note": "The Be has 3 N at 1.63 Å.", "r²SCAN": 1.35, "HSE06": 1.42, "PBEsol": 1.39}], "agreement": {"margin": 0.1, "all methods": {"on_each_member's_sign": {"agree": 8, "disagree": 0}, "on_each_pair's_order": {"agree": 24, "disagree": 0, "too_close_to_tell": 4}}, "HSE06 against r²SCAN": {"on_each_member's_sign": {"agree": 8, "disagree": 0}, "on_each_pair's_order": {"agree": 24, "disagree": 0, "too_close_to_tell": 4}, "mean_difference": 0.0612, "mean_absolute_difference_as_percent_of_the_mean_size": 4.1, "mean_absolute_difference_in_changes_between_members_as_percent_of_their_mean_size": 8.7}, "PBEsol against r²SCAN": {"on_each_member's_sign": {"agree": 7, "disagree": 0}, "on_each_pair's_order": {"agree": 18, "disagree": 0, "too_close_to_tell": 3}, "mean_difference": -0.00143, "mean_absolute_difference_as_percent_of_the_mean_size": 1.3, "mean_absolute_difference_in_changes_between_members_as_percent_of_their_mean_size": 2.7}}}]}